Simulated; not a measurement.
{"series": "Local modes of H_i in hafnon, HfSiO₄, by charge", "what_changes": "the charge", "about": "These values are gathered from the members' own records, and the series may have further members that aren't given here. A pair of members is compared in the methods that have both. The methods disagree on it if two put it in opposite orders, each by more than any stated margin, and it's otherwise too close to tell if one is within that margin. Signs are counted likewise. A percentage is null where the mean size is within the margin. Agreement between methods doesn't show that they're right.", "quantities": [{"quantity": "the harmonic wavenumber of the highest local vibrational mode of the defect's light atoms and their neighbours, in cm⁻¹", "methods_and_checks": ["Plane-wave PAW DFT in VASP, by finite displacements, in cells of 64 to 224 sites. Each method relaxes the defect itself, on one fixed lattice. A mode counts as local only outside the host's phonon bands, so a defect with none may still vibrate faster than one whose mode lies in a gap between them. Another method's value is for the mode that is highest in r²SCAN, though it may not be that method's own highest. It's r²SCAN's value times their ratio, which may be from a smaller cell or fewer k-points. A small v is a vacancy. For modes of H, r²SCAN passed a check against 43 measured lines, mostly stretches, in Si, Ge, III–V and II–VI compounds and oxides. Taking the anharmonic fundamental where one is given, it was 3.3% off on average and 12% at worst, and its changes between defects in one host were 15% off, with the right sign in all 61 that were over 3%. Ten of those stretches have only a harmonic value, which was 5% too high on average. With the same anharmonic shifts, HSE06 was about 4% off (mostly too high), PBEsol 6% (mostly too low) and RPBE 3%."], "members": [{"member": "-1", "note": "In r²SCAN it lies 97% above the host's phonon bands. The light atom with the largest share is H (97%), which is nearest to Si at 1.60 Å and Si at 1.60 Å.", "r²SCAN": 2201.0, "HSE06": 2207.0, "PBEsol": 2182.0, "RPBE": 2189.0}, {"member": "+1", "note": "In r²SCAN it lies 185% above the host's phonon bands. The light atom with the largest share is H (94%), which is nearest to O at 1.00 Å and Hf at 2.53 Å.", "r²SCAN": 3189.0, "HSE06": 3273.0, "PBEsol": 2806.0, "RPBE": 3003.0}], "agreement": {"margin": 10.0, "all methods": {"on_each_member's_sign": {"agree": 2, "disagree": 0}, "on_each_pair's_order": {"agree": 1, "disagree": 0}}, "HSE06 against r²SCAN": {"on_each_member's_sign": {"agree": 2, "disagree": 0}, "on_each_pair's_order": {"agree": 1, "disagree": 0}, "mean_difference": 45.0, "mean_absolute_difference_as_percent_of_the_mean_size": 1.7, "mean_absolute_difference_in_changes_between_members_as_percent_of_their_mean_size": 7.9}, "PBEsol against r²SCAN": {"on_each_member's_sign": {"agree": 2, "disagree": 0}, "on_each_pair's_order": {"agree": 1, "disagree": 0}, "mean_difference": -201.0, "mean_absolute_difference_as_percent_of_the_mean_size": 7.5, "mean_absolute_difference_in_changes_between_members_as_percent_of_their_mean_size": 36.8}, "RPBE against r²SCAN": {"on_each_member's_sign": {"agree": 2, "disagree": 0}, "on_each_pair's_order": {"agree": 1, "disagree": 0}, "mean_difference": -99.0, "mean_absolute_difference_as_percent_of_the_mean_size": 3.7, "mean_absolute_difference_in_changes_between_members_as_percent_of_their_mean_size": 17.6}}}]}